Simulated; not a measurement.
{"material": "Fm-3m Rh(100) on P4/nmm BaHfN₂(001)", "family": "metals on semiconductors and insulators", "design": {"substrate": "BaHfN2", "film": "Rh", "fit": 1}, "method": "One abrupt interface between two stoichiometric slabs in vacuum, at 0 K, with the film strained to the substrate. Indices are on the axes of each space group's standard setting. Each crystal was relaxed beforehand in r²SCAN+rVV10 in VASP. The learned potential PET-MAD ranked its faces and endings, and with D3 chose the arrangement, and but for magnetic metals and some other magnets set the film's thinning and inner displacements and each slab's far face, which DFT holds as they are. r²SCAN+rVV10 in our DFT code (PAW, 480 eV, dipole correction) relaxed up to 6 Å on each side of the interface, and the same atoms of each slab alone, for up to three pairs of endings. The values are those of the pair with the highest work of separation less the cost of its two cuts, which is the potential's less what the bare slabs gain in DFT. Band edges are those of the unstrained bulk crystals in HSE06, plus any spin–orbit shift from r²SCAN in VASP, lined up by the atoms' potentials in each slab's middle, and followed to the interface along any field there.", "check_against_measurements": {"summary": "The barriers were compared with published measurements on 249 pairs, whatever face was measured and with a pair's two barriers related by its measured gap, and were 0.45 eV off for electrons and 0.53 for holes (root mean square), with the largest misses on wide gaps. Their differences between two substrates under one metal beat predicting none, though for electrons only narrowly without the gaps of over 5 eV, but those between two metals on one substrate didn't: they were 0.44 eV off against 0.38, though 70% of those measured at 0.2 eV or more had the right sign. The works were compared with those of 62 pairs, mostly from liquid drops on ceramics or glass and then raised by 28% (the median by which the solid metals' calculated surface energies exceed their liquids' measured surface tensions), and were 0.76 J/m² too high on average, most of all on nitrides, SiC and diamond, and their differences were worse than predicting none (1.04 against 0.54 J/m²). The dipole is unchecked. Where two metals' barriers were calculated to differ by 0.65 eV or more, the measured difference was typically a third of that, so a ranking of metals is the calculation's, and may not hold in real contacts. The 25 electron barriers that were calculated at 0.6 eV or less, with 1.5 eV or more for holes, were 0.5 eV too low on average. About a fifth of the library was added after this comparison: most of its magnets, ordered alloys and semimetals, every crystal of over 24 atoms, and those with Pr, Nd or a noble gas. Eleven electron barriers with those metals, seven of them Cr's, were then 0.77 eV off, or 0.43 without Cr on BN, which was 2.2 eV too low. Three more were stopped unfinished.", "properties": {"electron barrier": {"bar": "missed, with an error in a change of substrate of 0.63 eV, against a bar of 0.40 and 1.31 for predicting no change", "least_change_taken_as_resolved": "0.65 eV"}, "hole barrier": {"bar": "missed, with an error in a change of substrate of 0.80 eV, against a bar of 0.40 and 1.71 for predicting no change", "least_change_taken_as_resolved": "0.8 eV"}}, "failed": {"a barrier's change between two metals on one substrate": "an error of 0.44 eV, against a bar of 0.40 and 0.38 for predicting no change", "work of separation": "an error in a change of 1.04 J/m², against a bar of 0.45 and 0.54 for predicting no change"}}, "known_limit": "Against measurements of liquid metals on crystals with a gap, this method's works of separation did worse than predicting no change. They are those of ideal, clean faces, and can be many times the measured ones, above all on diamond, SiC and nitrides.", "warnings": ["Nothing tests how far the two crystals would react in time, or whether this interface could be grown. Other faces, endings or oxygen contents can give very different values."], "substrate": {"formula": "BaHfN2", "space_group": "P4/nmm", "lattice_lengths_A": [4.123, 4.123, 8.356], "face": "(001)", "cells_in_the_ending": 1, "outer_planes_before_relaxing": "BaN, Hf at 2.2 Å, N₂ at 2.9 Å", "on_the_relaxed_bare_face": "each element's outermost atom lies at a depth of 0.0 Å for Ba, 0.3 Å for N and 2.2 Å for Hf", "hse06_gap_eV": 2.14, "r2scan_rvv10_gap_without_spin_orbit_coupling_eV": 1.6, "spin_orbit_coupling_included": true, "bare_ionisation_energy_eV": 2.55, "bare_electron_affinity_eV": 0.41}, "film": {"formula": "Rh", "space_group": "Fm-3m", "lattice_lengths_A": [3.795, 3.795, 3.795], "face": "(100)", "cells_in_the_ending": 1, "outer_planes_before_relaxing": "Rh, Rh at 1.9 Å", "note": "The lattice lengths are the unstrained crystal's, and the bare levels the strained film's.", "bare_work_function_eV": 5.19}, "fit": "5 cells of Rh(100) on 2 of BaHfN₂(001), with [031] along [110], in 34.0 Å² and 83 atoms; the film is strained by −2.8% and −2.8% in the plane and +2.5% along its normal", "values": {"electron_barrier_eV": 1.21, "hole_barrier_eV": 0.93, "work_of_separation_J_per_m2": 1.52, "shortest_distance_across_A": 1.96, "interface_dipole_eV": 3.58}, "standard_errors": {}, "definitions": {"electron_barrier_eV": "The substrate's conduction edge less the Fermi level.", "hole_barrier_eV": "The Fermi level less the substrate's valence edge.", "work_of_separation_J_per_m2": "The energy to part the interface into two relaxed slabs, with the film still strained.", "shortest_distance_across_A": "The shortest distance between an atom of the substrate and one of the film.", "interface_dipole_eV": "How far joining raises the film's levels against the substrate's, from where a common vacuum level puts them."}, "search": ["the learned potential PET-MAD, with D3's dispersion, relaxed 32 placings, and has a work of separation of 1.74 J/m² for this one", "BaHfN₂ ends, before relaxing and in one cell of its face, in BaN, Hf at 2.2 Å, N₂ at 2.9 Å"], "other_endings": [], "bonding": "shortest distance across 1.96 Å (Rh–N, the film's atom first); contacts within 1.17 times their covalent radii and 0.7 Å of both atoms' shortest: Rh–N 2.9 per nm² at 1.96 Å, Rh–Ba 11.8 per nm² at 3.09–3.12 Å", "structure": {"cell_A": [[4.123, 4.123, 0.0], [-4.123, 4.123, 0.0], [0.0, 0.0, 50.4]], "symbols": "Ba N Hf N N Hf N Ba Ba N Hf N N Hf N Ba Ba N Hf N N Hf N Ba Ba N Hf N N Hf N Ba Ba N Hf N N Hf N Ba Ba N Hf N N Hf N Ba Rh Rh Rh Rh Rh Rh Rh Rh Rh Rh Rh Rh Rh Rh Rh Rh Rh Rh Rh Rh Rh Rh Rh Rh Rh Rh Rh Rh Rh Rh Rh Rh Rh Rh Rh", "substrate_atoms": 48, "positions_from_the_learned_potential_A": [[0.0, 2.06, 6.77], [-2.07, 4.12, 7.11], [-2.06, 4.12, 9.08], [0.0, 8.24, 9.8], [-2.06, 6.18, 9.8], [0.0, 2.06, 10.51], [0.0, 2.06, 12.49], [-2.06, 4.12, 12.71], [0.0, 2.06, 15.24], [-2.06, 4.12, 15.46], [-2.06, 4.12, 17.44], [0.0, 0.0, 18.15], [-2.06, 6.18, 18.15], [0.0, 2.06, 18.86], [0.0, 2.06, 20.84], [-2.06, 4.12, 21.06], [0.0, 2.06, 23.59], [-2.06, 4.12, 23.81], [-2.06, 4.12, 25.79], [0.0, 8.23, 26.5], [-2.04, 6.19, 26.49], [0.01, 2.06, 27.2], [0.01, 2.07, 29.11], [-2.06, 4.11, 29.43], [0.0, 6.18, 6.77], [2.05, 4.12, 7.11], [2.06, 4.12, 9.08], [0.0, 4.12, 9.8], [2.06, 6.18, 9.8], [0.0, 6.18, 10.51], [-0.0, 6.18, 12.49], [2.06, 4.12, 12.71], [-0.0, 6.18, 15.24], [2.06, 4.12, 15.46], [2.06, 4.12, 17.44], [0.0, 4.12, 18.15], [2.06, 6.18, 18.15], [-0.0, 6.18, 18.86], [-0.0, 6.18, 20.84], [2.06, 4.12, 21.06], [-0.0, 6.18, 23.59], [2.06, 4.12, 23.81], [2.06, 4.13, 25.79], [0.0, 4.15, 26.5], [2.04, 6.19, 26.5], [0.0, 6.19, 27.25], [-0.01, 6.19, 29.27], [2.06, 4.12, 29.43], [-0.87, 3.71, 43.63], [-1.69, 5.36, 41.75], [1.61, 2.89, 39.82], [-1.69, 5.36, 37.88], [1.61, 2.88, 35.94], [-1.67, 5.35, 34.01], [1.71, 2.8, 32.14], [1.61, 2.89, 43.63], [0.78, 4.53, 41.75], [-0.04, 6.19, 39.82], [0.78, 4.54, 37.88], [-0.04, 6.19, 35.95], [0.8, 4.56, 34.01], [-0.02, 6.19, 31.21], [2.43, 5.36, 43.63], [-2.52, 2.89, 41.75], [-3.34, 4.54, 39.82], [-2.52, 2.89, 37.88], [-3.35, 4.53, 35.94], [-2.54, 2.9, 34.01], [-3.42, 4.44, 32.15], [-3.34, 4.54, 43.63], [-0.04, 2.06, 41.75], [-0.87, 3.71, 39.82], [-0.04, 2.06, 37.88], [-0.86, 3.72, 35.94], [-0.04, 2.06, 33.99], [-0.78, 3.81, 32.15], [-0.04, 6.18, 43.63], [3.26, 3.71, 41.75], [2.43, 5.36, 39.82], [3.25, 3.71, 37.88], [2.43, 5.37, 35.94], [3.24, 3.69, 34.01], [2.33, 5.44, 32.15]], "relaxed_positions_A": [[0.0, 2.06, 6.77], [-2.07, 4.12, 7.11], [-2.06, 4.12, 9.08], [0.0, 8.24, 9.8], [-2.06, 6.18, 9.8], [0.0, 2.06, 10.51], [0.0, 2.06, 12.49], [-2.06, 4.12, 12.71], [0.0, 2.06, 15.24], [-2.06, 4.12, 15.46], [-2.06, 4.12, 17.44], [0.0, 0.0, 18.15], [-2.06, 6.18, 18.15], [0.0, 2.06, 18.86], [0.0, 2.06, 20.84], [-2.06, 4.12, 21.06], [0.0, 2.06, 23.59], [-2.06, 4.12, 23.81], [-2.06, 4.12, 25.78], [-0.0, 8.22, 26.49], [-2.04, 6.18, 26.49], [0.0, 2.06, 27.18], [0.01, 2.06, 29.08], [-2.06, 4.12, 29.41], [0.0, 6.18, 6.77], [2.05, 4.12, 7.11], [2.06, 4.12, 9.08], [0.0, 4.12, 9.8], [2.06, 6.18, 9.8], [0.0, 6.18, 10.51], [0.0, 6.18, 12.49], [2.06, 4.12, 12.71], [0.0, 6.18, 15.24], [2.06, 4.12, 15.46], [2.06, 4.12, 17.44], [0.0, 4.12, 18.15], [2.06, 6.18, 18.15], [0.0, 6.18, 18.86], [0.0, 6.18, 20.84], [2.06, 4.12, 21.06], [0.0, 6.18, 23.59], [2.06, 4.12, 23.81], [2.06, 4.12, 25.78], [0.0, 4.15, 26.49], [2.03, 6.18, 26.49], [-0.0, 6.18, 27.24], [-0.01, 6.18, 29.28], [2.06, 4.13, 29.41], [-0.86, 3.71, 43.7], [-1.69, 5.36, 41.81], [1.61, 2.89, 39.88], [-1.69, 5.36, 37.94], [1.6, 2.88, 36.0], [-1.67, 5.36, 34.08], [1.7, 2.82, 32.2], [1.61, 2.89, 43.7], [0.78, 4.53, 41.81], [-0.04, 6.19, 39.88], [0.78, 4.54, 37.94], [-0.04, 6.19, 36.01], [0.79, 4.56, 34.08], [-0.02, 6.18, 31.24], [2.43, 5.36, 43.7], [-2.51, 2.88, 41.81], [-3.34, 4.54, 39.88], [-2.52, 2.89, 37.94], [-3.35, 4.54, 36.0], [-2.54, 2.89, 34.08], [-3.41, 4.44, 32.2], [-3.34, 4.53, 43.7], [-0.04, 2.06, 41.81], [-0.87, 3.71, 39.88], [-0.04, 2.06, 37.94], [-0.86, 3.71, 36.0], [-0.04, 2.06, 34.04], [-0.8, 3.81, 32.21], [-0.04, 6.18, 43.7], [3.26, 3.71, 41.81], [2.43, 5.36, 39.88], [3.26, 3.71, 37.94], [2.43, 5.37, 36.0], [3.25, 3.69, 34.08], [2.34, 5.43, 32.21]], "largest_force_eV_per_A": 0.047}, "run_times": ["structure search with the learned potential PET-MAD and D3 (83 atoms): 155 s on 16 vCPUs (AMD EPYC).", "r²SCAN+rVV10 potentials and edges of a bulk crystal in our DFT code (8 atoms): 6 s on 16 vCPUs (AMD EPYC).", "HSE06 band edges of a bulk crystal in our DFT code (8 atoms): 8 s on 16 vCPUs (Intel Xeon).", "r²SCAN+rVV10 relaxation of a slab in our DFT code, 3 runs (35 to 83 atoms): 60 to 695 s each on 16 vCPUs (Intel Xeon).", "r²SCAN+rVV10 single point of a slab in our DFT code, 3 runs (35 to 83 atoms): 72 to 809 s each on 16 vCPUs (Intel Xeon)."]}